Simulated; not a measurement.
{"series": "Adsorption of the compounds MMe3 on GaAs(100)-(2×2), ending in As dimers with one H each", "what_changes": "the central atom M", "about": "These values are gathered from the members' own records, and the series may have further members that aren't given here. A pair of members is compared in the methods that have both. The methods disagree on it if two put it in opposite orders, each by more than any stated margin, and it's otherwise too close to tell if one is within that margin. Signs are counted likewise. A percentage is null where the mean size is within the margin. Agreement between methods doesn't show that they're right.", "quantities": [{"quantity": "adsorption energy, in eV", "methods_and_checks": ["Plane-wave PAW DFT, with one adsorbate in a periodic slab's cell. A learned potential proposed the poses, r²SCAN+rVV10 relaxed the best, and the other functionals took its lowest structure, which they relaxed again on metals and left as it was elsewhere, so another form may be lower in them. Each value is for the lowest structure found in which the adsorbate stays whole, counted from the clean slab and the free adsorbate, and is negative for binding. A member that reacted in every start, or in effect in its lowest structure, is missing. Reactions weren't searched for and no barrier was calculated, so a member with no remark on a lower product may be only metastable too. Members can also differ in their cell, as each one's coverage shows, and unlike surfaces in their slab's thickness and in how fully they're ended."], "members": [{"member": "AlMe3", "note": "0.8 per nm²; Al bonded to the surface's As at 2.67 Å; counted from the monomer, though its vapour can be largely dimers; its class is unchecked against measurements", "r²SCAN+rVV10": -0.9, "rev-vdW-DF2": -0.76, "RPBE-D3": -0.83, "HSE06-D3": -1.1, "ωB97M-V": -0.95}, {"member": "GaMe3", "note": "0.8 per nm²; Ga bonded to the surface's As at 2.71 Å; its class is unchecked against measurements", "r²SCAN+rVV10": -0.79, "rev-vdW-DF2": -0.65, "RPBE-D3": -0.7, "HSE06-D3": -0.97, "ωB97M-V": -0.82}, {"member": "InMe3", "note": "0.8 per nm²; In bonded to the surface's As at 2.88 Å; the search also met a lower product of a reaction, at -1.84 eV in r²SCAN+rVV10; its class is unchecked against measurements", "r²SCAN+rVV10": -0.87, "rev-vdW-DF2": -0.72, "RPBE-D3": -0.75, "HSE06-D3": -1.06, "ωB97M-V": -0.91}], "agreement": {"margin": 0.05, "all methods": {"on_each_member's_sign": {"agree": 3, "disagree": 0}, "on_each_pair's_order": {"agree": 1, "disagree": 0, "too_close_to_tell": 2}}, "rev-vdW-DF2 against r²SCAN+rVV10": {"on_each_member's_sign": {"agree": 3, "disagree": 0}, "on_each_pair's_order": {"agree": 2, "disagree": 0, "too_close_to_tell": 1}, "mean_difference": 0.143, "mean_absolute_difference_as_percent_of_the_mean_size": 16.8, "mean_absolute_difference_in_changes_between_members_as_percent_of_their_mean_size": 9.1}, "RPBE-D3 against r²SCAN+rVV10": {"on_each_member's_sign": {"agree": 3, "disagree": 0}, "on_each_pair's_order": {"agree": 1, "disagree": 0, "too_close_to_tell": 2}, "mean_difference": 0.0933, "mean_absolute_difference_as_percent_of_the_mean_size": 10.9, "mean_absolute_difference_in_changes_between_members_as_percent_of_their_mean_size": 45.5}, "HSE06-D3 against r²SCAN+rVV10": {"on_each_member's_sign": {"agree": 3, "disagree": 0}, "on_each_pair's_order": {"agree": 2, "disagree": 0, "too_close_to_tell": 1}, "mean_difference": -0.19, "mean_absolute_difference_as_percent_of_the_mean_size": 22.3, "mean_absolute_difference_in_changes_between_members_as_percent_of_their_mean_size": 18.2}, "ωB97M-V against r²SCAN+rVV10": {"on_each_member's_sign": {"agree": 3, "disagree": 0}, "on_each_pair's_order": {"agree": 2, "disagree": 0, "too_close_to_tell": 1}, "mean_difference": -0.04, "mean_absolute_difference_as_percent_of_the_mean_size": 4.7, "mean_absolute_difference_in_changes_between_members_as_percent_of_their_mean_size": 18.2}}}]}